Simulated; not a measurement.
{"subject": "Segregation of Si to the Σ13 (431)[-111] symmetric tilt boundary of Mo (bcc)", "series": ["Guests at the Σ13 (431)[-111] symmetric tilt boundary of Mo (bcc), in which the guest changes", "Si at the grain boundaries of Mo (bcc), in which the boundary changes", "Si at the Σ13 (431)[-111] symmetric tilt boundary of bcc metals, in which the host changes"], "method": "Plane-wave PAW r²SCAN, at a cutoff of 450 eV, with no spin–orbit coupling, zero-point energy or entropy. The periodic cell has 160 sites and one guest for every 1.01 nm² of the boundary, 10.3 Å from its images. Its size is fixed, and its second boundary, whose atoms are held, is 12.6 Å away. The learned potential PET-MAD proposed forms at the boundary from 60 starts. r²SCAN relaxed 6 of those forms, mostly the likeliest to be lowest. The perfect crystal, in a cell of 128 sites, was searched likewise. The starts had the guest both on sites and in holes, and an atom that it replaces goes to the perfect crystal. A guest beside a vacancy wasn't tried, and a large one may lie lower there. Relaxations ran to 0.015 eV/Å, looser than the program's default, on 4 k-points with a Gaussian smearing of 0.25 eV. Each energy is a single point on 24 k-points, at a smearing of 0.15 eV, with a search for lower electronic states, extrapolated to no smearing. In those the program solves a few k-points and interpolates to the rest, which isn't its default, and the search's trials take a coarser mesh. The other cells' meshes are about as dense. The other methods are such single points on r²SCAN's lowest structures, scaled to their own volume of Mo: PBEsol (300 eV, lengths × 0.9932) and RPBE (300 eV, lengths × 1.008). Neighbours are an element's atoms up to 1.25 times as far as its nearest. A segregation energy is a form's energy less that of the guest's lowest form in the perfect crystal, so a negative one means that the boundary binds it. Whether the guest would dissolve or precipitate isn't tested.", "known_errors": "In our tests on 14 cases in metals, twice the area moved the lowest segregation energy by 0.04 eV on average (6% of the mean size, and at most 0.20 eV), and the change in the work of separation by 0.05 eV on average (5% of the mean size, and at most 0.39 eV). Harder searches on other potentials found a form over 0.05 eV lower, in the bulk or at the boundary, in none of 40 random cases, and on the faces in 1 of 40.", "lab_check": "This sort missed its lab check, of segregation energies in metals. Differences between guests' enthalpies in one metal were off by 0.43 eV, or 139% of their measured size. The median of three of our higher-energy boundaries stood for a polycrystal. Ours is the lowest site's energy at 0 K, while a measurement is made hot, and averages over many sites.", "clean_boundary": {"method": "r²SCAN", "crystal": "bcc", "sigma": 13, "disorientation_deg": 27.8, "energy_J_m2": 1.931, "excess_volume_A": 0.25, "work_of_separation_J_m2": 4.53, "roomiest_hole_radius_A": 2.06, "roomiest_hole_radius_in_the_bulk_A": 1.76, "repeat_in_coincidence_cells": 1, "found_by": "A search of 2,399 trials on interatomic potentials, ranked by the learned PET-MAD, varied the grains' slide, the boundary's number of atoms and its repeat, at the crystal's composition. r²SCAN relaxed the lowest candidates, and this is the lowest of those that ended soundly, or the simplest that ties with it."}, "in_the_perfect_crystal": [{"form": "in place of Mo", "r²SCAN": {"site_without_the_guest": {"neighbours": "14 Mo at a mean 2.91 Å", "Voronoi_volume_A3": 15.6}, "guest_to_neighbours_A": {"Mo": [2.74, 2.74, 2.74, 2.74, 2.74, 2.74, 2.74, 2.74, 3.11, 3.11, 3.11, 3.11, 3.11, 3.11]}, "guest_Voronoi_volume_A3": 15.6, "largest_move_of_the_host_A": 0.04, "guest_Bader_charge_e": -0.56}}], "at_the_boundary": [{"form": "in place of Mo, 0.6 Å from the plane (the tightest site)", "such_places_per_nm2": 7.9, "r²SCAN": {"site_without_the_guest": {"neighbours": "10 Mo at a mean 2.78 Å", "Voronoi_volume_A3": 15.5}, "guest_to_neighbours_A": {"Mo": [2.47, 2.5, 2.63, 2.67, 2.72, 2.72, 2.83, 2.89, 2.91, 3.01]}, "guest_Voronoi_volume_A3": 15.0, "largest_move_of_the_host_A": 0.1, "guest_Bader_charge_e": -0.66, "segregation_energy_eV": -0.77}}, {"form": "in place of Mo, 1.7 Å from the plane", "such_places_per_nm2": 7.9, "r²SCAN": {"site_without_the_guest": {"neighbours": "9 Mo at a mean 2.78 Å", "Voronoi_volume_A3": 16.4}, "guest_to_neighbours_A": {"Mo": [2.52, 2.54, 2.62, 2.7, 2.74, 2.74, 2.78, 2.83, 2.96, 3.09]}, "guest_Voronoi_volume_A3": 15.7, "largest_move_of_the_host_A": 0.22, "guest_Bader_charge_e": -0.6, "segregation_energy_eV": -0.37}}, {"form": "in place of Mo, 2.3 Å from the plane", "such_places_per_nm2": 7.9, "r²SCAN": {"site_without_the_guest": {"neighbours": "11 Mo at a mean 2.84 Å", "Voronoi_volume_A3": 16.2}, "guest_to_neighbours_A": {"Mo": [2.56, 2.61, 2.69, 2.69, 2.7, 2.75, 2.76, 2.89, 2.99, 3.02, 3.1]}, "guest_Voronoi_volume_A3": 15.8, "largest_move_of_the_host_A": 0.09, "guest_Bader_charge_e": -0.55, "segregation_energy_eV": -0.25}}, {"form": "in place of Mo, 2.9 Å from the plane", "such_places_per_nm2": 7.9, "r²SCAN": {"site_without_the_guest": {"neighbours": "14 Mo at a mean 2.90 Å", "Voronoi_volume_A3": 15.5}, "guest_to_neighbours_A": {"Mo": [2.67, 2.68, 2.69, 2.72, 2.74, 2.75, 2.79, 2.81, 2.92, 3.05, 3.07, 3.12, 3.15, 3.2]}, "guest_Voronoi_volume_A3": 15.4, "largest_move_of_the_host_A": 0.09, "guest_Bader_charge_e": -0.54, "segregation_energy_eV": -0.08}}, {"form": "in place of Mo, 0.9 Å from the plane (the roomiest site)", "such_places_per_nm2": 7.9, "r²SCAN": {"site_without_the_guest": {"neighbours": "12 Mo at a mean 2.95 Å", "Voronoi_volume_A3": 17.7}, "guest_to_neighbours_A": {"Mo": [2.69, 2.72, 2.74, 2.74, 2.75, 2.75, 2.8, 2.87, 3.04, 3.1, 3.24, 3.31]}, "guest_Voronoi_volume_A3": 17.2, "largest_move_of_the_host_A": 0.14, "guest_Bader_charge_e": -0.52, "segregation_energy_eV": 0.11}}, {"form": "interstitial, 0.6 Å from the plane", "such_places_per_nm2": 7.9, "r²SCAN": {"nearest_site_of_the_clean_cell_A": 1.68, "guest_to_neighbours_A": {"Mo": [2.3, 2.37, 2.42, 2.58, 2.6, 2.62, 2.7, 2.71]}, "guest_Voronoi_volume_A3": 13.5, "largest_move_of_the_host_A": 0.63, "guest_Bader_charge_e": -0.4, "segregation_energy_eV": 0.23}}], "lowest_form": {"segregation_energy_eV": {"r²SCAN": -0.77, "PBEsol": -0.7, "RPBE": -0.7}, "agreement": "The methods agree on the sign. In r²SCAN, PBEsol and RPBE the boundary binds the guest. They span 0.07 eV, or 9% of the largest."}, "cohesion": {"method": "The cell is parted at the weakest cut that was found for the clean boundary (others may be as weak) by 13 Å of vacuum, with a dipole correction, and relaxed. The change in the work of separation is the guest's energy on the faces less that in its lowest form at the boundary (Rice and Wang's measure), so a positive one strengthens it and a negative one embrittles it. This is ideal brittle parting, with no plasticity, and it matters only as far as the guest gathers there. r²SCAN relaxed 3 of the potential's forms on the faces.", "lab_check": "This sort passed its lab check, of the sign of a guest's effect on cohesion in metals. Most of those measurements are loose, and the size of the change is unchecked.", "with_the_guest_in_its_lowest_form_on_or_just_under_either_face": {"form": "in place of Mo, in the outermost plane of a face", "r²SCAN": {"site_without_the_guest": {"neighbours": "8 Mo at a mean 2.80 Å"}, "guest_to_neighbours_A": {"Mo": [2.57, 2.64, 2.66, 2.68, 2.69, 2.96, 2.96, 2.99]}, "largest_move_of_the_host_A": 0.1, "guest_Bader_charge_e": -0.59, "change_in_work_function_eV": 0.02, "segregation_energy_eV": -1.54}, "change_in_work_of_separation_eV_per_guest": {"r²SCAN": -0.77, "PBEsol": -0.72, "RPBE": -0.71}, "at_this_coverage": {"r²SCAN": {"J_m2": -0.12, "percent_of_the_clean_work": -2.7}}, "agreement": "The methods agree on the sign. In r²SCAN, PBEsol and RPBE it lowers the work of separation of the boundary. They span 0.06 eV, or 8% of the largest."}, "with_the_guest_left_where_that_cut_finds_it": "the same form"}, "structure": {"about": "The lowest form at the boundary, relaxed in r²SCAN, in Å, from the guest outwards. The boundary is normal to z.", "cell": [[10.915, 0.0, 0.0], [-4.548, 9.276, 0.0], [0.0, 0.0, 25.211]], "atoms": "Si 0.00 0.00 0.00; Mo -0.65 -0.59 2.31; Mo 0.81 1.69 -1.65; Mo -1.01 -0.87 -2.26; Mo 0.77 -2.55 -0.16; Mo -2.72 -0.03 0.05; Mo 2.72 0.00 0.06; Mo 1.25 2.06 1.49; Mo 1.68 -0.86 -2.20; Mo -1.45 2.02 1.50; Mo -1.91 1.66 -1.63; Mo 2.06 -0.58 2.37; Mo -1.94 -2.54 -0.19; Mo -3.38 -0.57 2.38; Mo -0.12 0.94 -4.09; Mo -0.22 4.08 -1.03; Mo 0.36 -2.98 2.99; Mo 3.53 1.68 -1.64; Mo 0.32 1.27 4.09; Mo -0.15 -3.33 -2.77; Mo 3.52 -2.56 -0.21; Mo -3.74 -0.88 -2.26; Mo 3.99 2.06 1.58; Mo 0.49 4.61 1.29; Mo -2.36 -2.98 3.00; Mo 2.51 4.09 -1.04; Mo -2.39 1.27 4.10; Mo 2.60 0.94 -4.09; Mo -4.21 2.05 1.57; Mo 0.80 -1.56 -4.68; Mo -1.04 3.45 -3.48; Mo 2.58 -3.33 -2.76; Mo 4.45 -0.87 -2.25; Mo -2.85 0.93 -4.09; Mo 1.25 -1.21 4.81; Mo -2.95 4.09 -1.04; Mo 1.69 3.44 -3.48; Mo -1.47 -1.22 4.82; Mo -2.88 -3.33 -2.78; Mo -0.53 3.73 3.60; Mo -4.65 1.68 -1.65; Mo 3.09 -2.99 2.99; Mo -2.25 4.59 1.28; Mo 3.05 1.29 4.11; Mo -1.93 -1.57 -4.69; Mo 4.79 -0.58 2.38; Mo 5.47 -0.03 0.06; Mo 2.19 3.74 3.61; Mo 3.51 -1.56 -4.67; Mo -3.25 3.73 3.60; Mo -3.76 3.43 -3.47; Mo 3.97 -1.22 4.82; Mo -4.20 -1.21 4.82; Mo 0.80 2.71 -5.95; Mo -0.56 -3.72 5.44; Mo -1.05 0.22 -6.55; Mo -0.58 0.56 6.63; Mo -5.13 1.28 4.12; Mo 6.22 -2.58 -0.21; Mo -1.05 -4.06 -5.29; Mo 1.68 0.22 -6.55; Mo -4.66 -1.57 -4.69; Mo -1.93 2.71 -5.95; Mo 5.31 -3.33 -2.77; Mo 1.68 -4.05 -5.28; Mo 1.27 3.05 6.04; Mo -4.98 4.59 1.29; Mo -1.46 3.05 6.03; Mo 2.17 -3.72 5.43; Mo -5.58 0.94 -4.09; Mo 2.15 0.57 6.63; Mo -5.68 4.09 -1.04; Mo 5.82 -2.98 3.00; Mo -3.29 -3.72 5.44; Mo 3.52 2.71 -5.95; Mo -3.31 0.57 6.63; Mo -0.13 -2.28 -7.15; Mo -3.78 0.22 -6.54; Mo 0.35 -1.94 7.30; Mo 4.40 0.22 -6.55; Mo -2.38 -1.94 7.30; Mo -5.99 3.75 3.61; Mo 2.60 -2.28 -7.15; Mo -4.18 3.05 6.04; Mo 4.41 -4.06 -5.28; Mo -4.66 2.71 -5.95; Mo -2.86 -2.29 -7.15; Mo -6.50 3.44 -3.48; Mo 3.08 -1.95 7.30; Mo 4.90 -3.72 5.44; Mo 4.87 0.57 6.63; Mo -0.10 1.98 -8.47; Mo 0.33 2.34 8.50; Mo -1.04 4.49 -7.77; Mo 0.75 -0.48 -8.99; Mo -7.70 4.61 1.29; Mo 2.62 1.98 -8.47; Mo 1.69 4.48 -7.77; Mo -2.39 2.34 8.50; Mo 1.23 -4.43 7.89; Mo -2.83 1.98 -8.47; Mo -1.50 -4.43 7.89; Mo 1.25 -0.16 9.11; Mo 5.32 -2.28 -7.15; Mo -1.98 -0.48 -8.99; Mo -1.48 -0.16 9.11; Mo 3.06 2.34 8.50; Mo 5.81 -1.94 7.30; Mo 3.48 -0.48 -8.99; Mo -6.92 3.05 6.04; Mo -3.76 4.49 -7.77; Mo 7.14 -4.05 -5.29; Mo 3.96 -4.43 7.89; Mo 3.98 -0.16 9.11; Mo -4.21 -0.16 9.11; Mo -1.05 -3.03 -9.60; Mo -4.70 -0.48 -8.99; Mo -0.55 -2.66 9.82; Mo -5.12 2.34 8.50; Mo 1.67 -3.03 -9.60; Mo -5.56 1.98 -8.47; Mo 2.18 -2.66 9.82; Mo -3.28 -2.66 9.82; Mo -3.78 -3.03 -9.59; Mo 0.88 3.84 -10.22; Mo 4.40 -3.03 -9.60; Mo -1.84 3.84 -10.22; Mo -6.49 4.49 -7.77; Mo -0.59 1.61 10.95; Mo -1.03 1.21 -11.03; Mo 1.21 4.16 10.33; Mo 1.70 1.21 -11.03; Mo -1.51 4.15 10.33; Mo 6.69 -4.43 7.90; Mo 2.13 1.61 10.95; Mo 4.91 -2.66 9.82; Mo -0.26 -1.33 -11.31; Mo -3.32 1.61 10.95; Mo 0.43 -0.80 11.56; Mo 2.47 -1.33 -11.31; Mo -3.76 1.21 -11.03; Mo -2.99 -1.33 -11.31; Mo -2.30 -0.80 11.56; Mo -4.57 3.84 -10.22; Mo -4.24 4.15 10.33; Mo 4.43 1.21 -11.03; Mo 3.16 -0.80 11.56; Mo 5.20 -1.33 -11.31; Mo -6.05 1.61 10.95; Mo -5.03 -0.80 11.56; Mo 1.25 -3.43 12.38; Mo -1.48 -3.43 12.38; Mo 0.19 3.30 -12.55; Mo -7.30 3.84 -10.22; Mo -6.97 4.16 10.33; Mo -2.53 3.30 -12.55; Mo 2.92 3.30 -12.55; Mo 3.98 -3.43 12.38; Mo -5.26 3.30 -12.55; Mo 6.70 -3.43 12.38"}, "run_times": ["relaxations with the learned potential PET-MAD, which propose the guest's sites, 3 runs (128 to 160 atoms): 60 to 222 s each on 16 vCPUs (AMD EPYC, Intel Xeon).", "r²SCAN relaxation, 13 runs (128 to 161 atoms): 150 to 906 s each on 8 vCPUs (AMD EPYC, Intel Xeon).", "r²SCAN single point, with a search for lower electronic states, in the DFT code, 2 runs (128 to 160 atoms): 340 to 1,703 s each on 16 vCPUs (AMD EPYC).", "r²SCAN single point, with a search for lower electronic states, in the DFT code, 9 runs (128 to 161 atoms): 38 to 72 s each on one H200.", "PBEsol stresses of the perfect crystal, for its lattice, in the DFT code (1 atoms): 5 s on 16 vCPUs (AMD EPYC).", "PBEsol single point, with a search for lower electronic states, in the DFT code, 5 runs (128 to 160 atoms): 20 to 32 s each on one H200.", "PBEsol single point, with a search for lower electronic states, in the DFT code (128 atoms): 144 s on 16 vCPUs (AMD EPYC).", "RPBE stresses of the perfect crystal, for its lattice, in the DFT code (1 atoms): 4 s on 16 vCPUs (AMD EPYC).", "RPBE single point, with a search for lower electronic states, in the DFT code, 5 runs (128 to 160 atoms): 19 to 29 s each on one H200.", "RPBE single point, with a search for lower electronic states, in the DFT code (128 atoms): 100 s on 16 vCPUs (AMD EPYC).", "r²SCAN relaxation (160 atoms): 354 s on 16 vCPUs (AMD EPYC).", "r²SCAN relaxation, 4 runs (160 to 161 atoms): 16 to 19 s each on one H200."]}